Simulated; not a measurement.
{"formula": "Bi6ScNb3O18", "space_group": "P1", "property": "elastic stiffness", "method": {"name": "r²SCAN, from the stresses under strains of about 1% with the atoms relaxed, at 0 K", "program": "dft", "known_error": "In our tests of r²SCAN on semiconductors and insulators without moments, the bulk modulus was typically 6% from the measured one (167 crystals), and the shear modulus 4%, mostly too high (57)."}, "notes": ["The constants are the independent ones, in Voigt's notation, with x along a and y in the plane of a and b.", "The first three moduli are a polycrystal's, as Hill's means of Reuss's and Voigt's bounds, and they give the sound speeds and the Debye temperature. The hydrostatic bulk modulus is a single crystal's, in the limit of zero pressure. The minimum conductivity is Cahill's estimate of what vibrations alone would carry in the same solid fully disordered, at high temperature, and isn't the crystal's.", "An elastically stable crystal can still have unstable vibrations.", "The values leave out spin–orbit coupling."], "structure": {"cell": {"a": 5.476, "b": 5.544, "c": 13.185, "alpha": 90.17, "beta": 101.79, "gamma": 90.32}, "sites": [["Bi", "1a", 0, 0, 0], ["Bi", "1a", 0.0317, 0.5111, 0.1928], ["Bi", "1a", 0.2593, 0.5137, 0.608], ["Bi", "1a", 0.436, 0.4673, 0.9967], ["Bi", "1a", 0.5877, 0.9864, 0.1987], ["Bi", "1a", 0.7403, 0.013, 0.6084], ["Sc", "1a", 0.3303, 0.0721, 0.7713], ["Nb", "1a", 0.1632, 0.0605, 0.4245], ["Nb", "1a", 0.6621, 0.5616, 0.4254], ["Nb", "1a", 0.8391, 0.5747, 0.7738], ["O", "1a", 0.0181, 0.0687, 0.2858], ["O", "1a", 0.0147, 0.3102, 0.7222], ["O", "1a", 0.0867, 0.7913, 0.7222], ["O", "1a", 0.2358, 0.2785, 0.099], ["O", "1a", 0.2644, 0.7705, 0.0996], ["O", "1a", 0.3254, 0.1157, 0.5934], ["O", "1a", 0.3349, 0.1011, 0.9215], ["O", "1a", 0.3681, 0.3761, 0.4198], ["O", "1a", 0.4535, 0.8793, 0.4226], ["O", "1a", 0.5232, 0.406, 0.7612], ["O", "1a", 0.6506, 0.8886, 0.7609], ["O", "1a", 0.6597, 0.6135, 0.5897], ["O", "1a", 0.6631, 0.5993, 0.2859], ["O", "1a", 0.7423, 0.2771, 0.1003], ["O", "1a", 0.7749, 0.7751, 0.1024], ["O", "1a", 0.9036, 0.3138, 0.4636], ["O", "1a", 0.9621, 0.8127, 0.4681], ["O", "1a", 0.9676, 0.5705, 0.9127]], "relaxed_in": "r²SCAN", "starting_structure": "a guess, made by putting other elements into another crystal's structure, and relaxing or resizing it with learned potentials"}, "values": {"bulk_modulus_GPa": 68.7, "shear_modulus_GPa": 49.4, "young_modulus_GPa": 120, "poisson_ratio": 0.21, "elastically_stable": true, "elastic_constants_GPa": {"C11": 164, "C12": 19.8, "C13": 52.9, "C22": 139, "C23": 35.9, "C33": 105, "C44": 47.2, "C55": 59.5, "C66": 47.4, "C14": 0.3, "C15": -0.5, "C16": 3.9, "C24": -2.6, "C25": -2.6, "C26": 2.5, "C34": -1.2, "C35": 0.3, "C36": 3.7, "C45": 0.8, "C46": -1.6, "C56": -1.8}, "density_g_per_cm3": 7.91, "hydrostatic_bulk_modulus_GPa": 68.0, "bulk_modulus_bounds_GPa": [68.0, 69.5], "shear_modulus_bounds_GPa": [48.0, 50.8], "universal_anisotropy_index": 0.32, "bulk_over_shear_modulus": 1.39, "young_moduli_along_x_y_z_GPa": [137, 127, 81.8], "linear_compressibilities_along_x_y_z_per_TPa": [3.58, 5.16, 5.98], "longitudinal_sound_speed_km_per_s": 4.13, "transverse_sound_speed_km_per_s": 2.5, "mean_sound_speed_km_per_s": 2.76, "debye_temperature_K": 341, "minimum_lattice_thermal_conductivity_W_per_m_K": 0.87}, "ground_state": {"method": "r²SCAN", "program": "dft", "energy_above_hull_meV_per_atom": 0, "magnetic_order": "none"}, "notes_on_the_results": {"notes": ["The remaining notes are on the crystal's structure and ground state.", "Without spin–orbit coupling, a wide gap in r²SCAN of an oxide of Bi is typically within about 10% of the measured edge of absorption."]}, "run_times": {"this_property": ["r²SCAN relaxation in a fixed cell for the elastic constants, 13 runs (28 atoms, 60 k-points): from 48 s (4 steps) to 3.8 min (8 steps) on 16 vCPUs, summing to 26 min."]}}